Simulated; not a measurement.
{"series": "Diffusion of Co in place of Si, with one Si vacancy, along grain boundaries of MoSi2 (C11b)", "what_changes": "the boundary", "about": "These values are gathered from the members' own records, and the series may have further members that aren't given here. A pair of members is compared in the methods that have both. The methods disagree on it if two put it in opposite orders, each by more than any stated margin, and it's otherwise too close to tell if one is within that margin. Signs are counted likewise. A percentage is null where the mean size is within the margin. Agreement between methods doesn't show that they're right.", "quantities": [{"quantity": "migration barrier in the easiest direction, in eV", "methods_and_checks": ["r²SCAN forms and saddles in the DFT code, from a learned potential's search, with the other methods as single points on those structures, scaled to their own lattices. They're at 0 K, with one defect in a small periodic cell. Each migration barrier counts from the lowest state in its own cell, so a boundary that binds the mover can have a higher one than the crystal and still carry more. A migration barrier leaves out the cost of forming the defect. Antisites weren't sought beside a guest, while one of the host's own defects stands for any small group that was found with that atom less or more. Too few measurements could be compared to pass or fail our migration barriers in conducting compounds. The mean error of r²SCAN was 1.56 eV for 3 loosely measured activation energies of guests in films of TiN (205% of their size, with all of ours too high). Such measurements disagree widely, and a film may have open gaps between its grains."], "members": [{"member": "(211) twin boundary", "r²SCAN": 1.91, "PBEsol": 2.09, "RPBE": 1.92}, {"member": "(112)[1-10] symmetric tilt boundary", "r²SCAN": 1.55, "PBEsol": 1.64, "RPBE": 1.51}, {"member": "(114)[1-10] symmetric tilt boundary", "r²SCAN": 1.96, "PBEsol": 2.05, "RPBE": 1.93}], "agreement": {"margin": 0.05, "PBEsol against r²SCAN": {"on_each_member's_sign": {"agree": 3, "disagree": 0}, "on_each_pair's_order": {"agree": 2, "disagree": 0, "too_close_to_tell": 1}, "mean_difference": 0.12, "mean_absolute_difference_as_percent_of_the_mean_size": 6.6, "mean_absolute_difference_in_changes_between_members_as_percent_of_their_mean_size": 22.0}, "RPBE against r²SCAN": {"on_each_member's_sign": {"agree": 3, "disagree": 0}, "on_each_pair's_order": {"agree": 2, "disagree": 0, "too_close_to_tell": 1}, "mean_difference": -0.02, "mean_absolute_difference_as_percent_of_the_mean_size": 1.5, "mean_absolute_difference_in_changes_between_members_as_percent_of_their_mean_size": 12.2}}}, {"quantity": "segregation energy of the lowest state, in eV (negative where it's bound)"}, {"quantity": "migration barrier in the easiest direction less the perfect crystal's, in eV"}, {"quantity": "activation energy of that mover's dilute flux in the easiest direction less the perfect crystal's, in eV (with the segregation energy counted)", "methods_and_checks": [{"for": ["(112)[1-10] symmetric tilt boundary"], "about": "r²SCAN forms and saddles in the DFT code, from a learned potential's search, with the other methods as single points on those structures, scaled to their own lattices. They're at 0 K, with one defect in a small periodic cell. Each migration barrier counts from the lowest state in its own cell, so a boundary that binds the mover can have a higher one than the crystal and still carry more. A migration barrier leaves out the cost of forming the defect. Antisites weren't sought beside a guest, while one of the host's own defects stands for any small group that was found with that atom less or more. Too few measurements could be compared to pass or fail our migration barriers in conducting compounds. The mean error of r²SCAN was 1.56 eV for 3 loosely measured activation energies of guests in films of TiN (205% of their size, with all of ours too high). Such measurements disagree widely, and a film may have open gaps between its grains. In MoSi2 and WSi2 a defect's energy can converge slowly with the cell's size. So a weak binding's sign may differ at a lower coverage. For Si sites at this twin the two cells' errors mostly cancel, so the perfect crystal's usual cell is kept. "}, {"for": ["(114)[1-10] symmetric tilt boundary"], "about": "r²SCAN forms and saddles in the DFT code, from a learned potential's search, with the other methods as single points on those structures, scaled to their own lattices. They're at 0 K, with one defect in a small periodic cell. Each migration barrier counts from the lowest state in its own cell, so a boundary that binds the mover can have a higher one than the crystal and still carry more. A migration barrier leaves out the cost of forming the defect. Antisites weren't sought beside a guest, while one of the host's own defects stands for any small group that was found with that atom less or more. Too few measurements could be compared to pass or fail our migration barriers in conducting compounds. The mean error of r²SCAN was 1.56 eV for 3 loosely measured activation energies of guests in films of TiN (205% of their size, with all of ours too high). Such measurements disagree widely, and a film may have open gaps between its grains. The perfect crystal's energy, from which a segregation energy counts, is corrected to a cell of 432 sites, by a method's own change there, or else by that of r²SCAN (or RPBE, for RPBE+D4). In MoSi2 and WSi2 a defect's energy can converge slowly with the cell's size. So a weak binding's sign may differ at a lower coverage. "}]}]}